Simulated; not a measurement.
{"film": "amorphous In–Ga–Zn oxide (In:Ga:Zn = 2:1:1)", "defect": "an oxygen vacancy", "series": "Oxygen vacancies in amorphous In–Ga–Zn oxide (In:Ga:Zn = 2:1:1), from site to site", "method": "Plane-wave PAW DFT in our DFT code, at the one k-point (¼, ¼, ¼) and at the film's own fixed lattice. r²SCAN found the structures, with the middle of a smooth cutoff at 330 eV in the searches and then at 540 eV. HSE06, DD-PBE0 and HISS are single points at those structures, at 510 eV. DD-PBE0 has 1/ε∞ = 0.267 of exact exchange, by the film's calculated ε∞, and HISS is a double range-separated hybrid. An even number of electrons was relaxed without spin, and then tested for a lower magnetic state in r²SCAN, but in the hybrids only at saddles with a narrow gap. \"HSE06, relaxed\" is no single point, but has each structure converged again in HSE06. At each charge DFT relaxed starting structures about the site, and for a full shell that stayed there a learned potential proposed more. The lowest form at the site was taken, which needn't be the lowest in the cell. Where hops were searched, it then settled, step by step, into any lower minimum that it reaches with its electrons kept, either over less than 0.2 eV or, if that minimum is no hop away, by a way no higher than its lowest hop. Values are for the settled form unless they say otherwise. A vacancy lies at that O site of the perfect film which is left over when all O are matched to those by the least movement, so it can move while trapped electrons stay on some of the same metals. An ionised one often settles at another site, and its main level then includes that move. Annealing, which wasn't done, would let an ionised one find lower sites and the glass close up further about it, and so raise its levels. A hop moves an O or H by over 1.5 Å to another site, or changes what an H is bonded to. It keeps any trapped electrons at every minimum and saddle on its way, and in r²SCAN has a barrier back of at least 0.15 eV. Its barrier is r²SCAN's highest saddle over the start, with no zero-point energy or correction for images. Where it has several, those within 0.1 eV of that one were tested too, and some lower ones, as where its prefactor is large. Its rate adds the waiting time over any of them that lengthens the wait by a quarter or more in some method. An untested one may still be the slowest. A rate is along that one way, and counts no time in any minimum but the start. A hop's end may fall further. A single hop may be undone, so these aren't the activation energies of diffusion. Climbing-image nudged elastic bands (NEBs) ran towards the likeliest neighbouring minima. A saddle was sought at each hump, and any that converged was relaxed down both sides, until saddles, or NEBs with no hump, joined the two ends, or a few rounds had run. The lowest hops found are given, with each sort of end in turn. Rates are from harmonic transition-state theory with quantum modes and no thermal expansion, times Skodje and Truhlar's tunnelling factor for a parabolic barrier. A prefactor is one saddle's rate divided by exp(−barrier/kT), so it includes the zero-point energy, which the barrier leaves out. Every method's rate has r²SCAN's prefactor, in which any other mode within 15 cm⁻¹ of zero counts as 15. The modes are the whole cell's, at the lower cutoff. Structures and charges are r²SCAN's. In, Ga and Zn count as bonded to O within 2.65, 2.35 and 2.5 Å, and to H within 2.45, 2.2 and 2.25. A bond to O is broken or made if it passes that by 0.15 Å on both sides. Coordinates are in Å from the O, the vacant site, the H or the middle of two H.", "film's_making": "The film is modelled by 8 cubic, periodic and stoichiometric cells of 171 atoms, with no surface and no hydrogen of their own. A learned potential cooled each from a melt, at 10 K/ps from 1,900 to 700 K, at no pressure. r²SCAN relaxed the cells to zero pressure, though a cube keeps a shear stress of about 1 GPa, and aged them: it put a vacancy (neutral, and +2) or a proton at each O, or a hydride beside each metal atom, relaxed, undid that and relaxed again, and kept any form that was over 0.04 eV lower with no O–O or metal–metal bond. A wider search can still find lower ones. A sputtered or ALD film isn't made so, and its structure may differ.", "known_errors": "At 34 sites r²SCAN's search was repeated with twice the effort and another seed. Of their 50 lowest barriers, 37 stayed within 0.05 eV. The rest moved by a median of 24%, and three several-fold, mostly as the defect began in another form. At the full cutoff and with opposite finite differences, 12 hops' r²SCAN prefactors moved by 0.08 of a decade (root mean square; 20%), but the harmonic approximation itself wasn't tested. Converged again in cells eight times as large, in r²SCAN at the lower cutoff, 61 barriers moved by 0.10 eV (root mean square; 12% of their mean), and most where the defect rearranges the film widely. Nine more had saddles whose filled level lay over r²SCAN's conduction edge or within 0.3 eV of it, and at least four of those ionised. Even with their electrons kept at the defect, the nine fell by 25% on average (17% in HSE06 at those structures), and two by over 75%. At the same structures, 31 r²SCAN barriers differed in VASP by 0.05 eV (root mean square; 6%). Against the RPA at the same structures, 36 barriers of defects with H were on average 12% lower in r²SCAN, and 7 to 8% in HSE06 and DD-PBE0, while HISS's scattered by 12%. For 24 of bare vacancies, the root mean square difference was 5% in HSE06 and DD-PBE0, 10% in r²SCAN and 14% in HISS. ", "lab_check": "We found no measured barrier or rate that is known to be this defect's, so these values are unchecked. Models of films' anneals and transistors' drift that were built on like calculations have missed their tests against measurements.", "cell": {"atoms": "In36 Ga18 Zn18 O99", "side_Å": 13.07, "film's_density_g/cm³": 6.1}, "site": "cell 1, site 74 (In2Zn2), an O that was chosen at random, apart from its cell's others", "charges": [{"charge": "+2", "start": {"vacant_O_site_in_the_perfect_film": {"its_metals_(and_how_many_O_each_has)": "Zn at 1.91 Å (4 O), Zn at 1.95 Å (4 O), In at 2.18 Å (6 O), In at 2.28 Å (5 O)", "Bader_charge_e": -1.27, "electron's_potential_energy_over_the_mean_at_O_eV": -0.07}}, "search": "13 relaxations at neighbouring places, 27 NEBs and 34 saddles", "hops": [{"hop": "the vacancy moves", "saddles_on_the_way": 1, "film's_change": {"furthest_move": "O by 2.39 Å", "move_over_0.5_Å": "7 O", "bonds_broken": "3 In–O, 1 Ga–O and 2 Zn–O", "bonds_made": "3 In–O and 2 Ga–O"}, "saddle": {"its_unstable_mode_moves_most": "O", "moving_O's_metals": "Zn at 1.88 Å (4 O), Zn at 1.90 Å (4 O), In at 2.54 Å (6 O)", "atoms_within_3.5_Å_of_the_moving_O_xyz": "O 0.00 0.00 0.00; Zn 0.98 -1.31 -0.94; Zn 1.17 1.20 0.90; Ga -0.56 -0.89 2.29; In -0.66 1.13 -2.18; O 1.30 -0.28 2.33; O -0.32 -0.95 -2.54; O -1.54 2.20 -0.63; O -2.22 -0.86 1.54; In -2.77 0.80 0.32; O 0.29 2.76 1.70; O -2.76 0.10 -1.91; O 1.00 -3.28 -0.43; O 3.03 1.58 0.60", "imaginary_wavenumber_cm⁻¹": 160}, "end": {"metals_about_the_emptied_site": "In3Ga"}, "end_over_the_start_eV": {"r²SCAN": -0.61, "HSE06": -0.66, "DD-PBE0": -0.66, "HISS": -0.67, "HSE06, relaxed": -0.65}, "barrier_eV": {"r²SCAN": 0.56, "HSE06": 0.55, "DD-PBE0": 0.56, "HISS": 0.56, "HSE06, relaxed": 0.57}, "barrier's_range_across_methods": {"eV": 0.01, "percent_of_their_mean": 2}, "zero-point_change_eV": -0.01, "rates": {"100 °C": {"prefactor_THz": 5.8, "log10_of_the_rate_per_second": {"r²SCAN": 5.3, "HSE06": 5.3, "DD-PBE0": 5.3, "HISS": 5.2, "HSE06, relaxed": 5.1}, "range_in_decades": 0.2}, "250 °C": {"prefactor_THz": 5.8, "log10_of_the_rate_per_second": {"r²SCAN": 7.4, "HSE06": 7.4, "DD-PBE0": 7.4, "HISS": 7.4, "HSE06, relaxed": 7.3}, "range_in_decades": 0.1}, "400 °C": {"prefactor_THz": 5.8, "log10_of_the_rate_per_second": {"r²SCAN": 8.6, "HSE06": 8.6, "DD-PBE0": 8.6, "HISS": 8.6, "HSE06, relaxed": 8.5}, "range_in_decades": 0.1}}}, {"hop": "the vacancy moves", "saddles_on_the_way": 3, "film's_change": {"furthest_move": "O by 2.18 Å", "move_over_0.5_Å": "15 O, 1 Ga and 1 In", "bonds_broken": "5 In–O, 1 Ga–O and 4 Zn–O", "bonds_made": "6 In–O, 2 Ga–O and 3 Zn–O"}, "saddle": {"its_unstable_mode_moves_most": "O", "moving_O's_metals": "Zn at 1.84 Å (4 O), In at 2.02 Å (5 O)", "atoms_within_3.5_Å_of_the_moving_O_xyz": "O 0.00 0.00 0.00; Zn -1.58 -0.76 0.57; In 0.47 1.17 -1.58; Zn -0.99 1.75 1.96; O -2.56 -0.43 -1.25; O 2.06 -0.64 1.97; O 0.95 2.13 1.93; O -1.14 -2.83 0.75; In 0.27 -3.02 -1.02; O 0.04 -0.25 -3.23; O 1.71 2.71 -0.77; Ga 2.49 1.10 1.88; O -1.11 2.50 -1.97; O -0.95 0.27 3.34; Zn 0.71 -0.75 3.34", "imaginary_wavenumber_cm⁻¹": 161}, "end": {"metals_about_the_emptied_site": "In2Zn"}, "end_over_the_start_eV": {"r²SCAN": -1.12, "HSE06": -1.07, "DD-PBE0": -1.07, "HISS": -1.07, "HSE06, relaxed": -1.05}, "barrier_eV": {"r²SCAN": 0.61, "HSE06": 0.79, "DD-PBE0": 0.82, "HISS": 1.08, "HSE06, relaxed": 0.75}, "barrier's_range_across_methods": {"eV": 0.48, "percent_of_their_mean": 59}, "zero-point_change_eV": -0.09, "rates": {"100 °C": {"prefactor_THz": 200.0, "log10_of_the_rate_per_second": {"r²SCAN": 6.1, "HSE06": 3.7, "DD-PBE0": 3.2, "HISS": -0.3, "HSE06, relaxed": 4.1}, "range_in_decades": 6.4}, "250 °C": {"prefactor_THz": 130.0, "log10_of_the_rate_per_second": {"r²SCAN": 8.3, "HSE06": 6.6, "DD-PBE0": 6.2, "HISS": 3.7, "HSE06, relaxed": 6.9}, "range_in_decades": 4.6}, "400 °C": {"prefactor_THz": 110.0, "log10_of_the_rate_per_second": {"r²SCAN": 9.5, "HSE06": 8.2, "DD-PBE0": 7.9, "HISS": 5.9, "HSE06, relaxed": 8.4}, "range_in_decades": 3.6}}}, {"hop": "the vacancy moves", "saddles_on_the_way": 3, "film's_change": {"furthest_move": "O by 2.44 Å", "move_over_0.5_Å": "13 O, 2 In and 2 Ga", "bonds_broken": "6 In–O, 1 Ga–O and 2 Zn–O", "bonds_made": "4 In–O, 2 Ga–O and 5 Zn–O"}, "saddle": {"its_unstable_mode_moves_most": "O", "moving_O's_metals": "Zn at 1.89 Å (4 O), In at 2.02 Å (5 O), Zn at 2.05 Å (5 O)", "atoms_within_3.5_Å_of_the_moving_O_xyz": "O 0.00 0.00 0.00; Zn 1.00 0.44 1.55; In -0.86 0.20 -1.82; Zn 0.34 -2.03 -0.04; O -0.69 -1.93 -1.86; O -1.30 -2.13 1.22; O 0.04 1.90 2.40; O 0.89 0.85 -2.82; In -2.93 -0.78 0.83; O 2.06 -2.16 -1.04; O 0.93 -1.14 2.84; In 2.39 -0.45 -2.13; O 2.91 0.77 1.56; O -3.03 -0.80 -1.35", "imaginary_wavenumber_cm⁻¹": 93}, "end": {"metals_about_the_emptied_site": "In3"}, "end_over_the_start_eV": {"r²SCAN": 0.43, "HSE06": 0.53, "DD-PBE0": 0.56, "HISS": 0.76, "HSE06, relaxed": 0.55}, "barrier_eV": {"r²SCAN": 0.65, "HSE06": 0.75, "DD-PBE0": 0.78, "HISS": 0.97, "HSE06, relaxed": 0.75}, "barrier's_range_across_methods": {"eV": 0.32, "percent_of_their_mean": 42}, "zero-point_change_eV": -0.08, "rates": {"100 °C": {"prefactor_THz": 130.0, "log10_of_the_rate_per_second": {"r²SCAN": 5.4, "HSE06": 4.0, "DD-PBE0": 3.6, "HISS": 1.0, "HSE06, relaxed": 4.0}, "range_in_decades": 4.4}, "250 °C": {"prefactor_THz": 94.0, "log10_of_the_rate_per_second": {"r²SCAN": 7.7, "HSE06": 6.8, "DD-PBE0": 6.5, "HISS": 4.6, "HSE06, relaxed": 6.7}, "range_in_decades": 3.1}, "400 °C": {"prefactor_THz": 82.0, "log10_of_the_rate_per_second": {"r²SCAN": 9.1, "HSE06": 8.3, "DD-PBE0": 8.1, "HISS": 6.6, "HSE06, relaxed": 8.3}, "range_in_decades": 2.4}}}]}, {"charge": "0", "start": {"vacant_O_site_in_the_perfect_film": {"its_metals_(and_how_many_O_each_has)": "Zn at 1.91 Å (4 O), Zn at 1.95 Å (4 O), In at 2.18 Å (6 O), In at 2.28 Å (5 O)", "Bader_charge_e": -1.27, "electron's_potential_energy_over_the_mean_at_O_eV": -0.07}, "trapped_electrons": {"of_the_highest_filled_level": "Zn with 3 O has 22% (and gains 0.62 e), Zn with 3 O has 12% (and gains 0.26 e), In with 5 O has 9% (and gains 0.25 e)", "closest_of_those_metals": "Zn–Zn at 2.57 Å, against 2.99 in the perfect film"}}, "search": "14 relaxations at neighbouring places, 12 NEBs and 17 saddles", "ionising": "It can give electrons to the conduction band. In r²SCAN the lowest such way found has its top 0.57 eV over the start. That is only an upper bound, and has no rate, since the band lies well over its true edge at this k-point. That way is lower than any hop that was found at this charge, so in r²SCAN it would probably ionise first.", "hops": [{"hop": "the vacancy moves", "saddles_on_the_way": 1, "film's_change": {"furthest_move": "O by 3.18 Å", "move_over_0.5_Å": "1 O", "bonds_broken": "1 In–O, 2 Ga–O and 1 Zn–O", "bonds_made": "2 In–O and 1 Zn–O"}, "saddle": {"its_unstable_mode_moves_most": "O", "moving_O's_metals": "Zn at 1.84 Å (3 O), Zn at 1.85 Å (4 O), Zn at 1.97 Å (4 O)", "atoms_within_3.5_Å_of_the_moving_O_xyz": "O 0.00 0.00 0.00; Zn -0.12 1.76 0.49; Zn -1.12 -0.89 -1.17; Zn 1.22 -0.76 1.36; O 2.70 -0.71 0.02; O 1.82 2.24 0.37; O -2.81 -0.89 -0.13; O -0.58 -2.89 -1.18; Ga -0.34 0.95 3.03; Ga -2.72 -0.56 1.67; Ga 3.17 1.01 0.02; O 1.11 -2.65 1.72", "imaginary_wavenumber_cm⁻¹": 90}, "end": {"trapped_electrons": {"of_the_highest_filled_level": "Zn with 3 O has 16% (and gains 0.41 e), Ga with 3 O has 16% (and gains 0.63 e), Zn with 3 O has 9% (and gains 0.21 e)", "closest_of_those_metals": "Zn–Ga at 2.53 Å, against 3.06 in the perfect film"}, "metals_about_the_emptied_site": "Ga2Zn2"}, "end_over_the_start_eV": {"r²SCAN": -0.21, "HSE06": -0.22, "DD-PBE0": -0.25, "HISS": -0.46, "HSE06, relaxed": -0.21}, "barrier_eV": {"r²SCAN": 1.49, "HSE06": 1.69, "DD-PBE0": 1.76, "HISS": 1.85, "HSE06, relaxed": 1.65}, "barrier's_range_across_methods": {"eV": 0.35, "percent_of_their_mean": 21}, "zero-point_change_eV": -0.01, "rates": {"100 °C": {"prefactor_THz": 6.2, "log10_of_the_rate_per_second": {"DD-PBE0": -11.0, "HSE06, relaxed": -9.5}, "range_in_decades": 1.5}, "250 °C": {"prefactor_THz": 6.3, "log10_of_the_rate_per_second": {"DD-PBE0": -4.2, "HSE06, relaxed": -3.1}, "range_in_decades": 1.0}, "400 °C": {"prefactor_THz": 6.3, "log10_of_the_rate_per_second": {"DD-PBE0": -0.4, "HSE06, relaxed": 0.4}, "range_in_decades": 0.8}}, "notes": ["At the saddle, in r²SCAN, HSE06 and HISS, the highest filled level lies over the conduction edge or within 0.3 eV of it, so in a larger cell the band may take its electrons.", "At the saddle, in HSE06, DD-PBE0 and HISS, two electrons are unpaired, though the structure was found without spin.", "At the saddle, the program warns of gap_may_close in HSE06 and DD-PBE0."]}]}], "note_on_the_runs": "A run of rough relaxations has up to four, with the time of all and the steps of the longest.", "run_times": ["rough r²SCAN relaxations of a search, in our DFT code, 8 runs (170 atoms): 136 to 535 s each on 8 vCPUs (AMD EPYC).", "rough r²SCAN bands, with their saddles and descents, in our DFT code, 39 runs (170 atoms): 161 to 1,957 s each on 8 vCPUs (AMD EPYC, Intel Xeon).", "r²SCAN saddle search and single point, in our DFT code, 5 runs (170 atoms): 296 to 775 s each on 8 vCPUs (AMD EPYC).", "single points in HSE06, DD-PBE0, HISS, with the search for lower states, in our DFT code, 8 runs (170 atoms): 38 to 264 s each on one H200.", "HSE06 saddle search and single point, in our DFT code, 4 runs (170 atoms): 30 to 81 s each on one H200.", "r²SCAN relaxation and single point, in our DFT code, 4 runs (170 atoms): 169 to 205 s each on 8 vCPUs (AMD EPYC).", "HSE06 relaxation and single point, in our DFT code, 4 runs (170 atoms): 23 to 27 s each on one H200.", "the whole cell's rough r²SCAN force constants, by finite differences, in our DFT code, 6 runs (170 atoms): 171 to 243 s each on one H200."]}